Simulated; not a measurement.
{"interface": "coherent interface of Cu(111) with Ru(0001)", "series": ["Clean interfaces of Cu(111) with liners and caps", "Clean interfaces of conductors with Ru(0001)"], "method": "Plane-wave PAW r²SCAN in our DFT code, at 0 K, with a smooth cutoff centred on 450 eV. The cell is a superlattice of 132 atoms and 66 Å², with no vacuum. The wire, Cu, has its own lattice, and its partner is strained to fit. The atoms and the period were relaxed with 3×3 k-points in the plane and 0.25 eV of Gaussian smearing. The works are from single points with 5×5 k-points and 0.2 eV, extrapolated to no smearing, each with a search for lower electronic states, magnetic ones included. The superlattice's k-points are staggered along z on purpose, for which our DFT code can warn of an asymmetric mesh. A parted cell has 13 Å of vacuum and a dipole correction, and was shaken and relaxed, with the atoms at the superlattice's second interface held. No reconstruction of a bare face was searched for. r²SCAN+rVV10, PBEsol and RPBE are single points on those structures, scaled to their own volumes of Cu.", "search": "The learned potentials PET-MAD-XS and PET-MAD proposed forms of a slab, in two independent searches. They made 41 relaxations and 112 short anneals, over translations of one crystal and over the number of Cu atoms at the interface. DFT's low forms then had 8 anneals of 20 ps on another learned potential. The orientation and the partner's termination were chosen, and not searched. The interface was kept sharp, so mixing and reaction weren't tried. r²SCAN relaxed 8 of the forms. The lowest (on the finer mesh, where several were close), or a more symmetric one within 0.03 eV of it, was closed into the superlattice, whose second interface is as cut. That was relaxed again when shaken, and with the potential's likeliest vacancies and extra Cu atoms. Nothing there was over 0.05 eV lower. The runs and times of that search and relaxation aren't given here.", "known_errors": "On the same structures of nine interfaces with small repeats and no magnetic metal, two of them with compound wires, VASP's r²SCAN (with rVV10 for one), on other k-points, gave works of separation within 0.05 J/m², and within 1.4%, of our DFT code's. In 12 interfaces with elemental wires that were drawn at random, and in five on SiO2, further anneals of twice the length, from another seed, found no form over 0.05 eV lower. No conductor's thickness was tested. A real liner is often amorphous, off its formula, oxidised or mixed with the wire, and a small cell has no widely spaced misfit dislocations.", "lab_check": "This sort missed its lab check, of works of adhesion. Differences between pairs were off by 1.35 J/m², or 143% of their measured size. Ours was the weakest of the one to three interfaces that we calculated for a pair. Those are at 0 K, and their bare faces can be far more reactive than real ones, while most measurements were made hot.", "doubts": ["The partner is strained by up to 6.5%, which a thick film wouldn't be.", "Some of these results are doubtful; see the notes after them."], "works": {"about": "The work of adhesion parts the two materials, and leaves a perfect face of Cu. It's also the work of separation. The last work parts the wire itself, and leaves its 12 nearest atoms in the cell on the partner, in the nearest minimum.", "work_of_adhesion_J_m2": {"r²SCAN": 3.6, "r²SCAN+rVV10": 4.3, "PBEsol": 3.89, "RPBE": 2.84}, "work_of_parting_within_the_wire_J_m2": {"r²SCAN": 2.98, "r²SCAN+rVV10": 3.6, "PBEsol": 3.13, "RPBE": 2.1}, "weaker_cut_by_the_works_of_separation_and_of_parting": {"within the wire": ["r²SCAN", "r²SCAN+rVV10", "PBEsol", "RPBE"]}}, "r²SCAN": {"surface_cells_of_wire_and_partner": [1, 1], "angle_between_their_shortest_lattice_vectors_deg": 0.0, "wire_strain_percent": 0, "partner_principal_strains_percent": [-6.5, -6.5], "wire_thickness_A": 14.7, "partner_thickness_A": 9.6, "wire_atoms_in_a_full_layer": 12, "wire_atoms_added_at_the_interface": 0, "wires_outer_layers": [{"atoms": 12, "spacing_from_the_partners_first_layer_A": 2.32}], "pairs_across_the_interface": {"Cu-Ru": {"shortest_A": 2.54, "within_3.34_A": {"pairs_per_nm2": 54.2, "mean_A": 2.68}}}, "layers": {"the wire's first layer": {"Cu": {"atoms": 12, "bader_charge_e": 0.02, "range_of_heights_A": 0.53}}, "the partner's first layer": {"Ru": {"atoms": 12, "bader_charge_e": -0.03, "range_of_heights_A": 0.76}}, "the wire's middle": {"Cu": {"atoms": 12, "bader_charge_e": 0.0}}, "the partner's middle": {"Ru": {"atoms": 24, "bader_charge_e": 0.01}}}, "work_functions_of_the_bare_faces_eV": {"wire": 4.85, "partner, as strained": 4.78}, "sum_of_the_sizes_of_the_atoms_moments_muB": {"joined": 0.0, "parted between the materials": 3.9, "parted within the wire": 0.0}}, "structure": {"about": "The superlattice's repeat, relaxed in r²SCAN, in Å. The interface is at z = 12.14, with the wire below it, and x is the wire's [-101].", "cell": [[2.528, 0.0, 0.0], [0.0, 4.379, 0.0], [1.303, 0.472, 24.275]], "atoms": ["Cu 2.532 0.500 0.448", "Cu 1.266 2.637 0.658", "Cu 1.271 4.168 2.594", "Cu 2.535 1.946 2.666", "Cu 2.540 3.442 4.669", "Cu 1.275 1.233 4.714", "Cu 1.280 2.728 6.717", "Cu 2.544 0.507 6.788", "Cu 2.549 2.036 8.725", "Cu 1.283 4.173 8.934", "Cu 1.289 1.507 10.711", "Cu 2.552 3.681 11.245", "Ru 2.554 1.477 12.918", "Ru 1.290 3.668 13.676", "Ru 1.295 1.476 15.225", "Ru 2.559 3.665 16.025", "Ru 2.560 1.473 17.631", "Ru 1.295 3.662 18.431", "Ru 1.300 1.471 19.980", "Ru 2.564 3.662 20.739", "Cu 2.566 1.460 22.411", "Cu 1.301 3.635 22.946"]}, "notes_on_the_results": {"doubts": ["The searches didn't all end on one form, so a lower one may have been missed.", "Every layer of the partner has left its own lattice, by 0.38 Å or more, so the values are for that distorted crystal.", "For the parted cell our DFT code warned of lost_moment (in PBEsol and RPBE)."]}, "run_times": ["r²SCAN relaxation of a bulk crystal, in our DFT code, 2 runs (2 to 4 atoms): 8 to 10 s each on 8 vCPUs (AMD EPYC).", "r²SCAN single point, in our DFT code, 6 runs (132 atoms): 53 to 81 s each on one H200.", "r²SCAN+rVV10 relaxation of a bulk crystal, in our DFT code (4 atoms): 9 s on 8 vCPUs (AMD EPYC).", "r²SCAN+rVV10 single point, in our DFT code, 4 runs (132 atoms): 48 to 68 s each on one H200.", "PBEsol relaxation of a bulk crystal, in our DFT code (4 atoms): 7 s on 8 vCPUs (AMD EPYC).", "PBEsol single point, in our DFT code (132 atoms): 32 s on one H100.", "RPBE relaxation of a bulk crystal, in our DFT code (4 atoms): 9 s on 8 vCPUs (AMD EPYC).", "RPBE single point, in our DFT code (132 atoms): 30 s on one H100.", "r²SCAN relaxation, in our DFT code, 4 runs (132 atoms): 16 to 23 s each on one H200.", "r²SCAN relaxation, in our DFT code (132 atoms): 20 s on one H100.", "PBEsol single point, in our DFT code, 3 runs (132 atoms): 27 to 29 s each on one H200.", "RPBE single point, in our DFT code, 3 runs (132 atoms): 30 to 52 s each on one H200."]}